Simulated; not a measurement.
{"formula": "Sr5As3F", "space_group": "I4/mcm", "property": "effective masses", "method": {"name": "r²SCAN+rVV10 without spin–orbit coupling or phonons, as the bare bands' conductivity masses, averaged over each edge's carriers at 300 K", "program": "The DFT code and BoltzTraP2 26.3.1", "known_error": "In our tests against HSE06 with spin–orbit coupling, r²SCAN's mean masses were 8% off for the electrons of 12 semiconductors and 13% off for the holes of nine, which were mostly too light."}, "notes": ["A carrier's mass is the harmonic mean over directions.", "The distance to the next band is the least at one k-point, among the states within 0.1 eV of the edge.", "Spin–orbit coupling splits a degenerate valence top, and can make the holes' density-of-states mass lighter.", "The remaining notes are on the crystal's structure and ground state.", "The gap in r²SCAN+rVV10 is typically 20 to 30% too narrow, by our tests."], "values": {"electron_mass_mₑ": 0.27, "electron_masses_by_direction_mₑ": {"in the ab plane": 0.3, "along c": 0.23}, "electron_density_of_states_mass_mₑ": 0.25, "effective_density_of_conduction_states_at_300_K_per_cm3": 3.2e+18, "conduction_bottom_at": "Γ", "distance_to_the_next_conduction_band_eV": 0.38, "hole_mass_mₑ": 0.63, "hole_masses_by_direction_mₑ": {"in the ab plane": 0.46, "along c": 2.5}, "hole_density_of_states_mass_mₑ": 1.2, "effective_density_of_valence_states_at_300_K_per_cm3": 3.2e+19, "valence_top_at": "Γ", "distance_to_the_next_valence_band_eV": 0.0}, "structure": {"cell": {"a": 8.471, "c": 14.182}, "sites": [["Sr", "4c", 0, 0, 0], ["Sr", "16l", 0.1532, 0.6532, 0.1377], ["As", "4a", 0, 0, 0.25], ["As", "8h", 0.3456, 0.8456, 0], ["F", "4b", 0, 0.5, 0.25]], "relaxed_in": "r²SCAN+rVV10", "starting_structure": "a guess, made by putting other elements into another crystal's structure, and relaxing or resizing it with learned potentials"}, "ground_state": {"method": "r²SCAN+rVV10", "program": "dft", "energy_above_hull_meV_per_atom": 0, "magnetic_order": "none"}, "notes_on_the_results": {"notes": ["Two bands meet at the valence top."]}, "run_times": {"this_property": ["r²SCAN+rVV10 single point with band energies, 6 runs (18 atoms, 16 k-points): from 9 s (bands at 18 k-points) to 42 s (bands at 320 k-points) on 16 vCPUs (AMD EPYC), summing to 2.8 min.", "BoltzTraP2, band interpolation and Boltzmann transport (18 atoms, 5 bands, 408 irreducible k-points): 6 s on 4 vCPUs (AMD EPYC).", "Together these used 45 vCPU-minutes."]}}